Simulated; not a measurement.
{"material": "Pm-3m TbMg(111) on R-3c ScBO₃(10-11)", "family": "metals on semiconductors and insulators", "design": {"substrate": "ScBO3", "film": "TbMg", "fit": 1}, "method": "One abrupt interface between two stoichiometric slabs in vacuum, at 0 K, with the film strained to the substrate. Indices are on the axes of each space group's standard setting. Each crystal was relaxed beforehand in r²SCAN+rVV10 in VASP. The learned potential PET-MAD ranked its faces and endings, and with D3 chose the arrangement, and but for magnetic metals and some other magnets set the film's thinning and inner displacements and each slab's far face, which DFT holds as they are. r²SCAN+rVV10 in our DFT code (PAW, 480 eV, dipole correction) relaxed up to 6 Å on each side of the interface, and the same atoms of each slab alone, for up to three pairs of endings. The values are those of the pair with the highest work of separation less the cost of its two cuts, which is the potential's less what the bare slabs gain in DFT. Band edges are those of the unstrained bulk crystals in HSE06, plus any spin–orbit shift from r²SCAN in VASP, lined up by the atoms' potentials in each slab's middle, and followed to the interface along any field there.", "check_against_measurements": {"summary": "The barriers were compared with published measurements on 249 pairs, whatever face was measured and with a pair's two barriers related by its measured gap, and were 0.45 eV off for electrons and 0.53 for holes (root mean square), with the largest misses on wide gaps. Their differences between two substrates under one metal beat predicting none, though for electrons only narrowly without the gaps of over 5 eV, but those between two metals on one substrate didn't: they were 0.44 eV off against 0.38, though 70% of those measured at 0.2 eV or more had the right sign. The works were compared with those of 62 pairs, mostly from liquid drops on ceramics or glass and then raised by 28% (the median by which the solid metals' calculated surface energies exceed their liquids' measured surface tensions), and were 0.76 J/m² too high on average, most of all on nitrides, SiC and diamond, and their differences were worse than predicting none (1.04 against 0.54 J/m²). The dipole is unchecked. Where two metals' barriers were calculated to differ by 0.65 eV or more, the measured difference was typically a third of that, so a ranking of metals is the calculation's, and may not hold in real contacts. The 25 electron barriers that were calculated at 0.6 eV or less, with 1.5 eV or more for holes, were 0.5 eV too low on average. About a fifth of the library was added after this comparison: most of its magnets, ordered alloys and semimetals, every crystal of over 24 atoms, and those with Pr, Nd or a noble gas. Eleven electron barriers with those metals, seven of them Cr's, were then 0.77 eV off, or 0.43 without Cr on BN, which was 2.2 eV too low. Three more were stopped unfinished.", "properties": {"electron barrier": {"bar": "missed, with an error in a change of substrate of 0.63 eV, against a bar of 0.40 and 1.31 for predicting no change", "least_change_taken_as_resolved": "0.65 eV"}, "hole barrier": {"bar": "missed, with an error in a change of substrate of 0.80 eV, against a bar of 0.40 and 1.71 for predicting no change", "least_change_taken_as_resolved": "0.8 eV"}}, "failed": {"a barrier's change between two metals on one substrate": "an error of 0.44 eV, against a bar of 0.40 and 0.38 for predicting no change", "work of separation": "an error in a change of 1.04 J/m², against a bar of 0.45 and 0.54 for predicting no change"}}, "known_limit": "Against measurements of liquid metals on crystals with a gap, this method's works of separation did worse than predicting no change. They are those of ideal, clean faces, and can be many times the measured ones, above all on diamond, SiC and nitrides. Where our DFT code holds a lanthanide's 4f shell in the core, it uses pslibrary's PAW files with an added f projector. That projector was set by agreement with VASP, so a repeat in VASP isn't wholly independent. Our DFT code often warns that a k-mesh, which is shifted off Γ, lacks the crystal's symmetry. For 107 bulk crystals with that warning, the HSE06 gaps were within 0.1 eV of VASP's. Its effect on the slabs is untested.", "warnings": ["The 4f electrons of Tb are held in the core, as for a trivalent atom, by pslibrary's PAW files with an added f projector that was set by agreement with VASP.", "Nothing tests how far the two crystals would react in time, or whether this interface could be grown. Other faces, endings or oxygen contents can give very different values."], "caution": "Some of these results are doubtful; see the notes after them.", "substrate": {"formula": "ScBO3", "space_group": "R-3c", "lattice_lengths_A": [4.764, 4.764, 15.254], "face": "(10-11)", "cells_in_the_ending": 2, "outer_planes_before_relaxing": "ScO₂, B₂O₂ at 1.2 Å, Sc₂O₂ at 2.1 Å, O₂ at 2.3 Å", "on_the_relaxed_bare_face": "each element's outermost atom lies at a depth of 0.0 Å for O, 0.4 Å for Sc and 1.0 Å for B", "hse06_gap_eV": 6.32, "r2scan_rvv10_gap_without_spin_orbit_coupling_eV": 4.82, "spin_orbit_coupling_included": false, "bare_ionisation_energy_eV": 7.82, "bare_electron_affinity_eV": 1.5}, "film": {"formula": "TbMg", "space_group": "Pm-3m", "lattice_lengths_A": [3.788, 3.788, 3.788], "face": "(111)", "cells_in_the_ending": 1, "outer_planes_before_relaxing": "Tb, Mg at 1.1 Å, Tb at 2.2 Å", "on_the_relaxed_bare_face": "each element's outermost atom lies at a depth of 0.0 Å for Tb and 1.0 Å for Mg", "note": "The lattice lengths are the unstrained crystal's, and the bare levels the strained film's.", "bare_work_function_eV": 2.77}, "fit": "4 cells of TbMg(111) on 4 of ScBO₃(10-11), with [1-21] along [1-210], in 100.4 Å² and 248 atoms; the film is strained by +2.7% and −1.7% in the plane and +0.1% along its normal", "values": {"electron_barrier_eV": 0.84, "hole_barrier_eV": 5.48, "work_of_separation_J_per_m2": 1.45, "shortest_distance_across_A": 2.12, "interface_dipole_eV": 0.43}, "standard_errors": {}, "definitions": {"electron_barrier_eV": "The substrate's conduction edge less the Fermi level.", "hole_barrier_eV": "The Fermi level less the substrate's valence edge.", "work_of_separation_J_per_m2": "The energy to part the interface into two relaxed slabs, with the film still strained.", "shortest_distance_across_A": "The shortest distance between an atom of the substrate and one of the film.", "interface_dipole_eV": "How far joining raises the film's levels against the substrate's, from where a common vacuum level puts them."}, "search": ["the learned potential PET-MAD, with D3's dispersion, relaxed 32 placings of 2 pairs of endings, and has a work of separation of 1.59 J/m² for this one", "ScBO₃(10-11) is made neutral by a partly filled outer plane, and ends, before relaxing and in 2 cells of its face, in ScO₂, B₂O₂ at 1.2 Å, Sc₂O₂ at 2.1 Å, O₂ at 2.3 Å", "TbMg ends, before relaxing and in one cell of its face, in Tb, Mg at 1.1 Å, Tb at 2.2 Å", "the potential has no spin, and was given Y in place of Tb"], "other_endings": ["in the same DFT with TbMg ending in Mg, Tb at 1.1 Å, Mg at 2.2 Å, which ranks 0.21 J/m² behind: electron barrier 1.13 eV, hole barrier 5.19 eV, dipole +0.90 eV and work of separation 1.24 J/m², with a bare work function of 3.53 eV for TbMg and Mg–O nearest across (its joined cell's furthest atom, of O, moved 1.75 Å; less sure, for a rearranged joined cell and a rearranged bare slab)"], "bonding": "shortest distance across 2.12 Å (Mg–O, the film's atom first); contacts within 1.17 times their covalent radii and 0.7 Å of both atoms' shortest: Mg–O 1.0 per nm² at 2.12 Å, Tb–O 8.0 per nm² at 2.16–2.49 Å, Tb–B 1.0 per nm² at 2.77 Å, Mg–Sc 1.0 per nm² at 3.09 Å, Tb–Sc 1.0 per nm² at 3.55 Å", "structure": {"cell_A": [[9.529, 0.0, 0.0], [0.0, 10.535, 0.0], [0.0, 0.0, 48.0]], "symbols": "O O Sc B O B O O O Sc Sc O O B O B O O O Sc Sc O O B O B O O O Sc Sc O O B O B O O O Sc Sc O O B O B O O O Sc Sc O O B O B O O O Sc Sc O O B O B O O O Sc Sc O O B O B O O O Sc Sc O O B O B O O O Sc Sc O O B O B O Sc O O O O Sc B O B O O O Sc Sc O O B O B O O O Sc Sc O O B O B O O O Sc Sc O O B O B O O O Sc Sc O O B O B O O O Sc Sc O O B O B O O O Sc Sc O O B O B O O O Sc Sc O O B O B O O O Sc Sc O O B O B O O O Sc Sc O O B O B O Sc O O Mg Tb Mg Tb Mg Tb Mg Tb Mg Tb Mg Tb Mg Tb Mg Tb Mg Tb Mg Tb Mg Tb Mg Tb Mg Tb Mg Tb Mg Tb Mg Tb Mg Tb Mg Tb Mg Tb Mg Tb Mg Tb Mg Tb Mg Tb Mg Tb", "substrate_atoms": 200, "positions_from_the_learned_potential_A": [[1.51, 3.31, 7.86], [4.23, 5.88, 7.44], [2.42, 5.13, 7.86], [2.31, 2.34, 8.5], [3.59, 2.13, 8.19], [0.05, 6.62, 8.43], [1.43, 6.83, 8.36], [3.24, 4.45, 9.54], [0.8, 9.5, 9.37], [0.04, 2.99, 9.45], [2.35, 8.35, 9.62], [1.7, 1.79, 9.63], [4.11, 7.06, 9.54], [2.42, 4.71, 10.6], [1.06, 4.73, 10.43], [0.07, 9.89, 10.43], [3.44, 9.94, 10.39], [4.07, 2.25, 11.31], [1.69, 7.49, 11.34], [9.52, 6.23, 11.46], [2.39, 0.95, 11.42], [3.05, 5.05, 11.77], [0.7, 10.23, 11.64], [9.53, 2.55, 12.46], [1.38, 2.56, 12.45], [2.39, 7.81, 12.49], [3.76, 7.82, 12.45], [0.69, 5.4, 13.31], [3.07, 0.14, 13.31], [2.38, 4.13, 13.47], [0.0, 9.4, 13.47], [4.07, 2.86, 13.62], [1.69, 8.12, 13.62], [0.0, 5.72, 14.46], [3.38, 5.72, 14.46], [2.38, 0.45, 14.46], [1.0, 0.45, 14.46], [1.69, 3.31, 15.3], [4.07, 8.58, 15.3], [2.38, 7.3, 15.46], [0.0, 2.04, 15.46], [0.69, 6.03, 15.61], [3.07, 0.76, 15.61], [2.38, 3.62, 16.45], [3.76, 3.62, 16.45], [0.0, 8.89, 16.45], [1.38, 8.89, 16.45], [3.07, 6.48, 17.29], [0.69, 1.21, 17.29], [0.0, 5.21, 17.45], [2.38, 10.47, 17.45], [1.69, 3.93, 17.61], [4.07, 9.2, 17.61], [2.38, 6.79, 18.44], [1.0, 6.79, 18.44], [0.0, 1.53, 18.44], [3.38, 1.53, 18.44], [4.07, 4.39, 19.28], [1.69, 9.65, 19.28], [0.0, 8.38, 19.44], [2.38, 3.11, 19.44], [3.07, 7.11, 19.6], [0.69, 1.84, 19.6], [0.0, 4.7, 20.44], [1.38, 4.7, 20.44], [2.38, 9.97, 20.44], [3.76, 9.97, 20.44], [0.69, 7.56, 21.27], [3.07, 2.29, 21.27], [2.38, 6.28, 21.43], [0.0, 1.02, 21.43], [4.07, 5.01, 21.59], [1.69, 10.28, 21.59], [0.02, 7.86, 22.41], [3.42, 7.85, 22.53], [2.38, 2.58, 22.42], [1.01, 2.57, 22.44], [1.68, 5.51, 23.32], [4.06, 0.19, 23.46], [2.38, 9.47, 23.41], [0.06, 4.2, 23.35], [0.71, 8.2, 23.57], [3.07, 2.89, 23.59], [2.35, 5.69, 24.51], [3.73, 5.69, 24.53], [0.07, 0.62, 24.44], [1.41, 0.43, 24.56], [2.94, 8.52, 25.39], [0.73, 3.33, 25.09], [0.04, 7.34, 25.3], [2.5, 2.05, 25.42], [1.64, 5.92, 25.67], [4.13, 0.7, 25.83], [2.34, 8.56, 26.66], [0.99, 8.33, 26.82], [9.51, 2.59, 26.05], [3.44, 3.57, 26.54], [1.68, 4.52, 27.29], [3.13, 8.81, 27.75], [0.99, 2.34, 27.09], [6.28, 3.31, 7.86], [9.0, 5.88, 7.44], [7.19, 5.13, 7.86], [7.07, 2.34, 8.5], [8.35, 2.13, 8.19], [4.81, 6.62, 8.43], [6.2, 6.83, 8.36], [8.0, 4.45, 9.54], [5.56, 9.5, 9.37], [4.8, 2.99, 9.45], [7.12, 8.35, 9.62], [6.47, 1.79, 9.63], [8.87, 7.06, 9.54], [7.19, 4.71, 10.6], [5.83, 4.73, 10.43], [4.83, 9.89, 10.43], [8.21, 9.94, 10.39], [8.84, 2.25, 11.31], [6.46, 7.49, 11.34], [4.76, 6.23, 11.46], [7.15, 0.95, 11.42], [7.81, 5.05, 11.77], [5.46, 10.23, 11.64], [4.76, 2.55, 12.46], [6.14, 2.56, 12.45], [7.15, 7.81, 12.49], [8.53, 7.82, 12.45], [5.45, 5.4, 13.31], [7.84, 0.14, 13.31], [7.15, 4.13, 13.47], [4.76, 9.4, 13.47], [8.84, 2.86, 13.62], [6.46, 8.12, 13.62], [4.76, 5.72, 14.46], [8.15, 5.72, 14.46], [7.15, 0.45, 14.46], [5.77, 0.45, 14.46], [6.46, 3.31, 15.3], [8.84, 8.58, 15.3], [7.15, 7.3, 15.46], [4.76, 2.04, 15.46], [5.45, 6.03, 15.61], [7.84, 0.76, 15.61], [7.15, 3.62, 16.45], [8.53, 3.62, 16.45], [4.76, 8.89, 16.45], [6.14, 8.89, 16.45], [7.84, 6.48, 17.29], [5.45, 1.21, 17.29], [4.76, 5.21, 17.45], [7.15, 10.47, 17.45], [6.46, 3.93, 17.61], [8.84, 9.2, 17.61], [7.15, 6.79, 18.44], [5.77, 6.79, 18.44], [4.76, 1.53, 18.44], [8.15, 1.53, 18.44], [8.84, 4.39, 19.28], [6.46, 9.65, 19.28], [4.76, 8.38, 19.44], [7.15, 3.11, 19.44], [7.84, 7.11, 19.6], [5.45, 1.84, 19.6], [4.76, 4.7, 20.44], [6.14, 4.7, 20.44], [7.15, 9.97, 20.44], [8.53, 9.97, 20.44], [5.45, 7.56, 21.27], [7.84, 2.29, 21.27], [7.15, 6.28, 21.43], [4.76, 1.02, 21.43], [8.84, 5.01, 21.59], [6.46, 10.28, 21.59], [4.79, 7.88, 22.41], [8.17, 7.83, 22.48], [7.15, 2.63, 22.38], [5.79, 2.55, 22.5], [6.47, 5.42, 23.2], [8.86, 0.23, 23.35], [7.21, 9.47, 23.36], [4.72, 4.18, 23.33], [5.5, 8.22, 23.56], [7.85, 3.01, 23.52], [7.06, 5.74, 24.38], [8.42, 5.61, 24.65], [4.76, 0.4, 24.62], [6.14, 0.38, 24.6], [7.91, 8.69, 25.18], [5.39, 3.3, 25.19], [4.7, 7.41, 25.2], [7.05, 2.12, 25.1], [6.29, 6.11, 25.44], [8.94, 1.29, 25.47], [7.23, 8.21, 26.26], [5.92, 8.55, 26.55], [4.78, 3.78, 26.33], [8.24, 3.18, 26.58], [7.49, 5.15, 26.97], [8.0, 7.26, 26.97], [5.56, 4.42, 27.23], [0.96, 10.21, 40.56], [2.62, 2.3, 39.52], [4.24, 10.21, 38.76], [1.09, 10.21, 37.52], [2.7, 2.31, 36.35], [4.34, 10.21, 35.33], [1.16, 10.21, 34.24], [2.8, 2.28, 33.09], [4.37, 10.19, 31.66], [1.12, 10.21, 31.02], [2.92, 2.19, 29.88], [4.82, 10.09, 27.83], [0.96, 4.94, 40.56], [2.62, 7.57, 39.52], [4.24, 4.94, 38.76], [1.09, 4.94, 37.52], [2.7, 7.58, 36.35], [4.34, 4.95, 35.33], [1.16, 4.95, 34.24], [2.81, 7.59, 33.0], [4.49, 4.9, 32.22], [1.44, 4.97, 30.69], [3.03, 7.7, 29.64], [4.61, 4.85, 29.14], [5.73, 2.31, 40.56], [7.38, 4.94, 39.52], [9.01, 2.3, 38.76], [5.85, 2.31, 37.52], [7.47, 4.94, 36.35], [9.1, 2.31, 35.33], [5.92, 2.31, 34.24], [7.56, 4.94, 33.2], [9.2, 2.4, 32.04], [6.05, 2.25, 30.97], [7.76, 5.0, 30.11], [9.12, 2.42, 28.81], [5.73, 7.57, 40.56], [7.38, 10.21, 39.52], [9.01, 7.57, 38.76], [5.85, 7.57, 37.52], [7.47, 10.21, 36.35], [9.1, 7.58, 35.33], [5.92, 7.58, 34.24], [7.53, 10.22, 33.12], [9.18, 7.49, 32.02], [6.08, 7.58, 31.0], [7.61, 10.22, 29.85], [9.35, 7.57, 28.72]], "relaxed_positions_A": [[1.51, 3.31, 7.86], [4.23, 5.88, 7.44], [2.42, 5.13, 7.86], [2.31, 2.34, 8.5], [3.59, 2.13, 8.19], [0.05, 6.62, 8.43], [1.43, 6.83, 8.36], [3.24, 4.45, 9.54], [0.8, 9.5, 9.37], [0.04, 2.99, 9.45], [2.35, 8.35, 9.62], [1.7, 1.79, 9.63], [4.11, 7.06, 9.54], [2.42, 4.71, 10.6], [1.06, 4.73, 10.43], [0.07, 9.89, 10.43], [3.44, 9.94, 10.39], [4.07, 2.25, 11.31], [1.69, 7.49, 11.34], [9.52, 6.23, 11.46], [2.39, 0.95, 11.42], [3.05, 5.05, 11.77], [0.7, 10.23, 11.64], [9.53, 2.55, 12.46], [1.38, 2.56, 12.45], [2.39, 7.81, 12.49], [3.76, 7.82, 12.45], [0.69, 5.4, 13.31], [3.07, 0.14, 13.31], [2.38, 4.13, 13.47], [0.0, 9.4, 13.47], [4.07, 2.86, 13.62], [1.69, 8.12, 13.62], [0.0, 5.72, 14.46], [3.38, 5.72, 14.46], [2.38, 0.45, 14.46], [1.0, 0.45, 14.46], [1.69, 3.31, 15.3], [4.07, 8.58, 15.3], [2.38, 7.3, 15.46], [0.0, 2.04, 15.46], [0.69, 6.03, 15.61], [3.07, 0.76, 15.61], [2.38, 3.62, 16.45], [3.76, 3.62, 16.45], [0.0, 8.89, 16.45], [1.38, 8.89, 16.45], [3.07, 6.48, 17.29], [0.69, 1.21, 17.29], [0.0, 5.21, 17.45], [2.38, 10.47, 17.45], [1.69, 3.93, 17.61], [4.07, 9.2, 17.61], [2.38, 6.79, 18.44], [1.0, 6.79, 18.44], [0.0, 1.53, 18.44], [3.38, 1.53, 18.44], [4.07, 4.39, 19.28], [1.69, 9.65, 19.28], [0.0, 8.38, 19.44], [2.38, 3.11, 19.44], [3.07, 7.11, 19.6], [0.69, 1.84, 19.6], [0.0, 4.7, 20.44], [1.38, 4.7, 20.44], [2.38, 9.97, 20.44], [3.76, 9.97, 20.44], [0.69, 7.56, 21.27], [3.07, 2.29, 21.27], [2.38, 6.28, 21.43], [0.0, 1.02, 21.43], [4.07, 5.01, 21.59], [1.69, 10.28, 21.59], [0.01, 7.85, 22.44], [3.39, 7.87, 22.44], [2.38, 2.58, 22.44], [1.01, 2.57, 22.41], [1.71, 5.45, 23.25], [4.07, 0.18, 23.35], [2.37, 9.44, 23.47], [-0.01, 4.18, 23.4], [0.72, 8.14, 23.58], [3.08, 2.87, 23.59], [2.4, 5.71, 24.42], [3.78, 5.73, 24.42], [0.07, 0.64, 24.41], [1.42, 0.47, 24.52], [2.95, 8.55, 25.32], [0.77, 3.37, 25.08], [0.06, 7.3, 25.44], [2.51, 2.06, 25.47], [1.72, 5.96, 25.58], [4.13, 0.72, 25.72], [2.41, 8.58, 26.62], [1.08, 8.39, 26.84], [9.53, 2.62, 26.03], [3.42, 3.66, 26.48], [1.59, 4.58, 27.17], [3.31, 8.73, 27.64], [1.0, 2.35, 27.06], [6.28, 3.31, 7.86], [9.0, 5.88, 7.44], [7.19, 5.13, 7.86], [7.07, 2.34, 8.5], [8.35, 2.13, 8.19], [4.81, 6.62, 8.43], [6.2, 6.83, 8.36], [8.0, 4.45, 9.54], [5.56, 9.5, 9.37], [4.8, 2.99, 9.45], [7.12, 8.35, 9.62], [6.47, 1.79, 9.63], [8.87, 7.06, 9.54], [7.19, 4.71, 10.6], [5.83, 4.73, 10.43], [4.83, 9.89, 10.43], [8.21, 9.94, 10.39], [8.84, 2.25, 11.31], [6.46, 7.49, 11.34], [4.76, 6.23, 11.46], [7.15, 0.95, 11.42], [7.81, 5.05, 11.77], [5.46, 10.23, 11.64], [4.76, 2.55, 12.46], [6.14, 2.56, 12.45], [7.15, 7.81, 12.49], [8.53, 7.82, 12.45], [5.45, 5.4, 13.31], [7.84, 0.14, 13.31], [7.15, 4.13, 13.47], [4.76, 9.4, 13.47], [8.84, 2.86, 13.62], [6.46, 8.12, 13.62], [4.76, 5.72, 14.46], [8.15, 5.72, 14.46], [7.15, 0.45, 14.46], [5.77, 0.45, 14.46], [6.46, 3.31, 15.3], [8.84, 8.58, 15.3], [7.15, 7.3, 15.46], [4.76, 2.04, 15.46], [5.45, 6.03, 15.61], [7.84, 0.76, 15.61], [7.15, 3.62, 16.45], [8.53, 3.62, 16.45], [4.76, 8.89, 16.45], [6.14, 8.89, 16.45], [7.84, 6.48, 17.29], [5.45, 1.21, 17.29], [4.76, 5.21, 17.45], [7.15, 10.47, 17.45], [6.46, 3.93, 17.61], [8.84, 9.2, 17.61], [7.15, 6.79, 18.44], [5.77, 6.79, 18.44], [4.76, 1.53, 18.44], [8.15, 1.53, 18.44], [8.84, 4.39, 19.28], [6.46, 9.65, 19.28], [4.76, 8.38, 19.44], [7.15, 3.11, 19.44], [7.84, 7.11, 19.6], [5.45, 1.84, 19.6], [4.76, 4.7, 20.44], [6.14, 4.7, 20.44], [7.15, 9.97, 20.44], [8.53, 9.97, 20.44], [5.45, 7.56, 21.27], [7.84, 2.29, 21.27], [7.15, 6.28, 21.43], [4.76, 1.02, 21.43], [8.84, 5.01, 21.59], [6.46, 10.28, 21.59], [4.77, 7.88, 22.42], [8.16, 7.83, 22.45], [7.14, 2.61, 22.43], [5.76, 2.57, 22.42], [6.49, 5.41, 23.17], [8.89, 0.22, 23.31], [7.2, 9.47, 23.41], [4.75, 4.17, 23.36], [5.45, 8.2, 23.58], [7.81, 2.94, 23.58], [7.09, 5.76, 24.35], [8.46, 5.64, 24.58], [4.76, 0.43, 24.52], [6.14, 0.41, 24.5], [7.96, 8.77, 25.16], [5.4, 3.35, 25.17], [4.71, 7.41, 25.33], [6.99, 2.07, 25.41], [6.34, 6.17, 25.4], [8.96, 1.33, 25.42], [7.27, 8.31, 26.24], [5.95, 8.63, 26.49], [4.77, 3.85, 26.3], [8.31, 3.26, 26.56], [7.53, 5.24, 27.0], [8.01, 7.37, 26.96], [5.53, 4.55, 27.18], [1.0, 10.11, 40.53], [2.65, 2.21, 39.49], [4.28, 10.11, 38.72], [1.12, 10.11, 37.48], [2.74, 2.21, 36.31], [4.37, 10.12, 35.3], [1.19, 10.12, 34.2], [2.83, 2.19, 33.09], [4.43, 10.1, 31.7], [1.13, 10.1, 31.06], [2.83, 2.1, 29.84], [4.94, 10.23, 27.77], [1.0, 4.84, 40.53], [2.65, 7.47, 39.49], [4.28, 4.84, 38.72], [1.12, 4.84, 37.48], [2.74, 7.48, 36.31], [4.37, 4.85, 35.3], [1.19, 4.85, 34.2], [2.86, 7.5, 32.94], [4.49, 4.79, 32.22], [1.47, 4.96, 30.71], [3.13, 7.7, 29.49], [4.56, 4.71, 29.11], [5.76, 2.21, 40.53], [7.41, 4.84, 39.49], [9.04, 2.21, 38.72], [5.89, 2.21, 37.48], [7.5, 4.85, 36.31], [9.13, 2.21, 35.3], [5.96, 2.21, 34.2], [7.56, 4.82, 33.19], [9.23, 2.32, 32.0], [6.06, 2.2, 30.89], [7.82, 4.91, 30.07], [9.0, 2.21, 28.71], [5.76, 7.48, 40.53], [7.41, 10.11, 39.49], [9.04, 7.47, 38.72], [5.89, 7.48, 37.48], [7.5, 10.11, 36.31], [9.13, 7.48, 35.3], [5.96, 7.48, 34.2], [7.58, 10.15, 33.12], [9.16, 7.4, 32.05], [6.09, 7.41, 31.0], [7.58, 10.06, 29.9], [9.42, 7.57, 28.71]], "largest_force_eV_per_A": 0.057}, "notes_on_the_results": {"warnings": ["ScBO₃'s bare levels, and so the dipole, are those of its partly filled plane, and may be far from a real surface's. So may the line-up, where the crystals hardly bond.", "The joined cell has rearranged, moving an atom of O in ScBO₃ by 2.0 Å, and another search could end elsewhere.", "Alone, the slab of ScBO₃ has rearranged, moving an atom of O by 2.2 Å, much as in the joined cell. Its bare levels are that slab's, and the work is measured against it."]}, "run_times": ["structure search with the learned potential PET-MAD and D3 (248 atoms): 793 s on 16 vCPUs (AMD EPYC).", "r²SCAN+rVV10 potentials and edges of a bulk crystal in our DFT code (10 atoms): 5 s on 16 vCPUs (AMD EPYC).", "HSE06 band edges of a bulk crystal in our DFT code (10 atoms): 11 s on 16 vCPUs (Intel Xeon).", "r²SCAN+rVV10 relaxation of a slab in our DFT code, 6 runs (48 to 248 atoms): 38 to 2,632 s each on 16 vCPUs (AMD EPYC, Intel Xeon).", "r²SCAN+rVV10 single point of a slab in our DFT code, 2 runs (248 atoms): 337 to 473 s each on 60 vCPUs (Intel Xeon).", "r²SCAN+rVV10 single point of a slab in our DFT code, 3 runs (48 to 200 atoms): 30 to 316 s each on 16 vCPUs (AMD EPYC, Intel Xeon)."]}